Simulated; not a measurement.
{"formula": "ScMo13P9", "space_group": "P-6m2", "property": "plasma frequency and Fermi velocity", "method": {"name": "r²SCAN", "program": "The DFT code and BoltzTraP2 26.3.1", "known_error": "In our tests on 28 metals, its plasma frequencies missed the measured ones by 13% in the median and were mostly too high, most of all in the magnets Fe and FeSn, at 1.7 and 2.6 times the measured."}, "notes": ["BoltzTraP2 interpolated the bands from 77 irreducible k-points. The sums over the Fermi surface are at 300 K, without spin–orbit coupling. The plasma frequency is Drude's, unscreened. All electrons are taken to have one mean free path λ, which isn't calculated. Correlations that make electrons heavier are left out."], "values": {"plasma_frequency_eV": 2.4, "rms_fermi_velocity_1e5_m_per_s": 2.71, "resistivity_times_mean_free_path_1e-16_ohm_m2": 25.2, "lowest_plasma_frequency_eV": 1.97, "highest_plasma_frequency_eV": 3.09, "resistivity_times_mean_free_path_along_best_axis_1e-16_ohm_m2": 15.8, "resistivity_times_mean_free_path_along_worst_axis_1e-16_ohm_m2": 35.7}, "structure": {"cell": {"a": 10.816, "c": 3.284}, "sites": [["Sc", "1a", 0, 0, 0], ["Mo", "1c", "1/3", "2/3", 0], ["Mo", "3k", 0.5738, 0.4262, 0.5], ["Mo", "3k", 0.8604, 0.1396, 0.5], ["Mo", "6l", 0.0544, 0.3842, 0], ["P", "3j", 0.7687, 0.2313, 0], ["P", "3k", 0.1236, 0.8764, 0.5], ["P", "3k", 0.43, 0.57, 0.5]], "relaxed_in": "r²SCAN", "starting_structure": "a guess, made by putting other elements into another crystal's structure, and relaxing or resizing it with learned potentials"}, "ground_state": {"method": "r²SCAN", "program": "dft", "energy_above_hull_meV_per_atom": 20, "magnetic_order": "none"}, "notes_on_the_results": {"notes": ["The plasma frequency is 1.97 eV in the ab plane and 3.09 along c, with a root mean square of 2.40. On their own k-mesh, these sums have 0.43 states per eV and atom at the Fermi level.", "The resistivity times λ is 35.7 × 10⁻¹⁶ Ω m² in the ab plane and 15.8 along c, with a harmonic mean of 25.2."]}, "run_times": {"this_property": ["r²SCAN single point with band energies, 3 runs (23 atoms, 192 k-points): from 19 s (bands at 40 k-points) to 90 s (bands at 320 k-points) on 16 vCPUs, summing to 2.2 min.", "BoltzTraP2, band interpolation and Boltzmann transport, 2 runs (23 atoms, 12 bands): 4 s (40 irreducible k-points) and 4 s (77 irreducible k-points) on 4 vCPUs (AMD EPYC).", "Together these used 35 vCPU-minutes."]}}